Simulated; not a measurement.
{"subject": "Diffusion of the Sc vacancy along the coincidence interface of Al3Sc(111) with Si-terminated 3C-SiC(111)", "series": ["Vacancies, alone or with a guest, diffusing along the coincidence interface of Al3Sc(111) with Si-terminated 3C-SiC(111), in which the moving element changes", "Diffusion of the Sc vacancy along interfaces of Al3Sc (L12), in which the liner or cap changes"], "method": "Plane-wave PAW r²SCAN, at a cutoff of 390 eV, with no spin–orbit coupling, zero-point energy, tunnelling or entropy. The periodic cell has 200 sites and one defect, 11.6 Å from its images. Its size is fixed, as are the atoms at its second interface, 14.0 Å away through the Al3Sc and 10.4 Å on the other side. The perfect crystal's cell has 108 sites, and meshes that are about as dense. A learned potential proposed the defect's forms and the hops between them, some of several atoms at once, from 4.5 Å into the Al3Sc, where heights are negative, to 1.0 Å beyond the interface. An optimiser of ours then relaxed on r²SCAN's forces the forms that might be lowest, and the forms and saddles of the lowest routes, aiming at 0.03 eV/Å, on 4 k-points and with a Gaussian smearing of 0.25 eV. Those runs had no spin. Hops in which atoms pass from site to site in a ring round the cell, or that take an antisite about half its width from the rest of the defect, were left out. Each relaxed hop was traced from end to end, in steps that move no atom by more than about 1 Å, so a short one may have no points but its ends and its top. No frequencies were calculated. Each energy is a single point on 20 k-points, with a search for lower electronic states, extrapolated from a smearing of 0.15 eV. There the program solves a few k-points and interpolates to the rest, and the search's trials take a coarser mesh. The other methods are such single points on r²SCAN's deciding structures, on 20 k-points, scaled to their own volume of Al3Sc: PBEsol (390 eV, lengths × 0.9961) and RPBE (390 eV, lengths × 1.0128). Lengths, charges and moments are r²SCAN's. A route is a chain of hops that carries the defect on without end, at least partly along the named direction, and its migration barrier is its highest point over that defect's lowest form. Either element could hop into the vacancy, making antisites near it (up to three in the search's starts), so the defect is any such group that lacks one Sc atom, and it travels whole. Routes that need a second vacancy are left out. The clean interface has the crystal's composition, and a strongly bound defect may mean that a real one doesn't. Each migration barrier counts from the lowest state in its own cell, so where the interface binds the mover it can have a higher one than the crystal and still carry more.", "known_errors": "In random cases without a gap, a second search, twice as hard and on another potential, changed the easiest direction's value by 0.03 eV on average (2% of the mean value), and by over 0.1 eV in 4 of 32, and the other direction's by 0.02 eV on average (1% of the mean value), and by over 0.1 eV in 3 of 32. In tests, mostly of metals' grain boundaries, a new search in a cell of about twice the area changed the easiest direction's value by 0.15 eV on average (8% of the mean value), and by over 0.1 eV in 7 of 12, and the other direction's by 0.13 eV on average (6% of the mean value), and by over 0.1 eV in 3 of 11. One ordered boundary or interface at 0 K isn't a real one, which is more disordered and has many routes. ", "lab_check": "This sort missed its lab check, of activation energies along wires' interfaces. Differences between liners or caps were off by 0.39 eV, or 128% of their measured size. Real liners and caps are often amorphous, and ours are crystals.", "clean_interface": {"method": "r²SCAN", "surface_cells_of_wire_and_partner": [4, 13], "angle_between_their_shortest_lattice_vectors_deg": 13.9, "wire_strain_percent": 0, "partner_principal_strains_percent": [4.1, 4.1], "wire_thickness_A": 14.0, "partner_thickness_A": 10.4, "wire_atoms_in_a_full_layer": 16, "wire_atoms_added_at_the_interface": 0, "wires_outer_layers": [{"atoms": 16, "spacing_from_the_partners_first_layer_A": 2.46}], "pairs_across_the_interface": {"Al-C": {"shortest_A": 3.12}, "Al-Si": {"shortest_A": 2.53, "within_2.78_A": {"pairs_per_nm2": 7.8, "mean_A": 2.61}}, "Sc-C": {"shortest_A": 3.06}, "Sc-Si": {"shortest_A": 2.69, "within_3.37_A": {"pairs_per_nm2": 6.1, "mean_A": 2.88}}}, "work_of_separation_J_m2": 2.43, "work_of_parting_one_layer_within_the_wire_J_m2": 2.27, "found_by": "learned potentials' searches over translations and the number of the wire's formula units, with the lowest forms relaxed in r²SCAN. The orientation and termination were chosen, and the interface was kept sharp."}, "in_the_perfect_crystal": [{"defect": "the Sc vacancy", "searched": {"PET-MAD": {"starts": 95, "forms": 62, "paths": 66}, "r²SCAN": {"forms": 9, "paths": 3}}, "forms": [{"form": "A", "emptiest_Sc_site_before_it_was_emptied": {"neighbours_A": {"Al": [2.89, 2.89, 2.89, 2.89, 2.89, 2.89, 2.89, 2.89, 2.89, 2.89, 2.89, 2.89]}, "next_atom_beyond_those_A": 4.09, "Voronoi_volume_A3": 17.1}, "nearest_atom_to_that_site_now_A": 2.82, "over_the_lowest_form_eV": {"r²SCAN": 0.0}}, {"form": "B", "antisites": ["Al on Sc, 2.9 Å from the empty site"], "element_of_the_empty_site": "Al", "emptiest_Al_site_before_it_was_emptied": {"neighbours_A": {"Al": [2.89, 2.89, 2.89, 2.89, 2.89, 2.89, 2.89, 2.89], "Sc": [2.89, 2.89, 2.89, 2.89]}, "next_atom_beyond_those_A": 4.09, "Voronoi_volume_A3": 17.1}, "nearest_atom_to_that_site_now_A": 2.63, "over_the_lowest_form_eV": {"r²SCAN": 1.62}}, {"form": "C", "antisites": ["Al on Sc, 5.0 Å from the empty site"], "element_of_the_empty_site": "Al", "emptiest_Al_site_before_it_was_emptied": {"neighbours_A": {"Al": [2.89, 2.89, 2.89, 2.89, 2.89, 2.89, 2.89, 2.89], "Sc": [2.89, 2.89, 2.89, 2.89]}, "next_atom_beyond_those_A": 4.09, "Voronoi_volume_A3": 17.1}, "nearest_atom_to_that_site_now_A": 2.86, "over_the_lowest_form_eV": {"r²SCAN": 1.8}}, {"form": "D", "antisites": ["Al on Sc, 4.1 Å from the empty site", "Sc on Al, 2.9 Å from the empty site"], "element_of_the_empty_site": "Sc", "emptiest_Sc_site_before_it_was_emptied": {"neighbours_A": {"Al": [2.89, 2.89, 2.89, 2.89, 2.89, 2.89, 2.89, 2.89, 2.89, 2.89, 2.89, 2.89]}, "next_atom_beyond_those_A": 4.09, "Voronoi_volume_A3": 17.1}, "nearest_atom_to_that_site_now_A": 2.64, "over_the_lowest_form_eV": {"r²SCAN": 2.86}}, {"form": "E", "antisites": ["Al on Sc, 4.1 Å from the empty site", "Sc on Al, 5.0 Å from the empty site"], "element_of_the_empty_site": "Sc", "emptiest_Sc_site_before_it_was_emptied": {"neighbours_A": {"Al": [2.89, 2.89, 2.89, 2.89, 2.89, 2.89, 2.89, 2.89, 2.89, 2.89, 2.89, 2.89]}, "next_atom_beyond_those_A": 4.09, "Voronoi_volume_A3": 17.1}, "nearest_atom_to_that_site_now_A": 2.8, "over_the_lowest_form_eV": {"r²SCAN": 2.98}}, {"form": "F", "antisites": ["Al on Sc, 5.8 Å from the empty site", "Sc on Al, 2.9 Å from the empty site"], "element_of_the_empty_site": "Sc", "emptiest_Sc_site_before_it_was_emptied": {"neighbours_A": {"Al": [2.89, 2.89, 2.89, 2.89, 2.89, 2.89, 2.89, 2.89, 2.89, 2.89, 2.89, 2.89]}, "next_atom_beyond_those_A": 4.09, "Voronoi_volume_A3": 17.1}, "nearest_atom_to_that_site_now_A": 2.76, "over_the_lowest_form_eV": {"r²SCAN": 3.02}}, {"form": "G", "antisites": ["Al on Sc, 5.8 Å from the empty site", "Sc on Al, 5.0 Å from the empty site"], "element_of_the_empty_site": "Sc", "emptiest_Sc_site_before_it_was_emptied": {"neighbours_A": {"Al": [2.89, 2.89, 2.89, 2.89, 2.89, 2.89, 2.89, 2.89, 2.89, 2.89, 2.89, 2.89]}, "next_atom_beyond_those_A": 4.09, "Voronoi_volume_A3": 17.1}, "nearest_atom_to_that_site_now_A": 2.8, "over_the_lowest_form_eV": {"r²SCAN": 3.03}}, {"form": "H", "antisites": ["Al on Sc, 4.1 Å from the empty site", "Sc on Al, 2.9 Å from the empty site"], "element_of_the_empty_site": "Sc", "emptiest_Sc_site_before_it_was_emptied": {"neighbours_A": {"Al": [2.89, 2.89, 2.89, 2.89, 2.89, 2.89, 2.89, 2.89, 2.89, 2.89, 2.89, 2.89]}, "next_atom_beyond_those_A": 4.09, "Voronoi_volume_A3": 17.1}, "nearest_atom_to_that_site_now_A": 2.55, "over_the_lowest_form_eV": {"r²SCAN": 3.15}}, {"form": "I", "antisites": ["Al on Sc, 2.9 Å from the empty site", "Al on Sc, 2.9 Å from the empty site", "Sc on Al, 4.1 Å from the empty site"], "element_of_the_empty_site": "Al", "emptiest_Al_site_before_it_was_emptied": {"neighbours_A": {"Al": [2.89, 2.89, 2.89, 2.89, 2.89, 2.89, 2.89, 2.89], "Sc": [2.89, 2.89, 2.89, 2.89]}, "next_atom_beyond_those_A": 4.09, "Voronoi_volume_A3": 17.1}, "nearest_atom_to_that_site_now_A": 2.54, "over_the_lowest_form_eV": {"r²SCAN": 3.81}}], "main_hops": [{"hop": 1, "between_forms": ["A", "B"], "atoms_that_move_A": [["Al", 2.56]], "Al_at_the_top": {"neighbours_A": {"Al": [2.62, 2.62, 2.62, 2.62, 2.92, 2.92]}, "next_atom_beyond_those_A": 3.34, "Voronoi_volume_A3": 20.1, "Bader_charge_e": -0.17}, "top_over_its_two_ends_eV": {"r²SCAN": [1.68, 0.07]}, "top_over_the_lowest_form_eV": {"r²SCAN": 1.68}}, {"hop": 2, "between_forms": ["D", "B"], "atoms_that_move_A": [["Sc", 2.65]], "Sc_at_the_top": {"neighbours_A": {"Al": [2.69, 2.69, 2.72, 2.72, 2.99, 3.11, 3.22], "Sc": [3.3]}, "next_atom_beyond_those_A": 3.64, "Voronoi_volume_A3": 21.7, "Bader_charge_e": 1.27}, "top_over_its_two_ends_eV": {"r²SCAN": [0.47, 1.71]}, "top_over_the_lowest_form_eV": {"r²SCAN": 3.32}}, {"hop": 3, "between_forms": ["I", "D"], "atoms_that_move_A": [["Al", 2.39]], "Al_at_the_top": {"neighbours_A": {"Al": [2.61, 2.62, 2.64, 2.64, 2.93, 3.19], "Sc": [2.89]}, "next_atom_beyond_those_A": 3.32, "Voronoi_volume_A3": 20.2, "Bader_charge_e": -0.13}, "top_over_its_two_ends_eV": {"r²SCAN": [0.07, 1.02]}, "top_over_the_lowest_form_eV": {"r²SCAN": 3.87}}], "lowest_route_in_any_direction": {"hops_in_a_repeat": 6, "repeat_A": 4.09, "highest_hop": 3, "migration_barrier_eV": {"r²SCAN": 3.87, "PBEsol": 3.52, "RPBE": 3.23}}}], "at_the_interface": [{"defect": "the Sc vacancy", "searched": {"PET-MAD": {"starts": 786, "forms": 290, "paths": 571}, "r²SCAN": {"forms": 23, "paths": 17, "further_tops_looked_at": 10}}, "forms": [{"form": "A", "antisites": ["Al on Sc, 5.7 Å from the empty site", "Sc on Al, 3.0 Å from the empty site"], "element_of_the_empty_site": "Sc", "emptiest_Sc_site_before_it_was_emptied": {"height_A": -1.17, "neighbours_A": {"Al": [2.82, 2.83, 2.87, 2.9, 2.93, 2.94, 2.94, 2.97, 3.0], "Si": [2.89, 2.93], "C": [3.06]}, "next_atom_beyond_those_A": 3.59, "Voronoi_volume_A3": 17.9}, "nearest_atom_to_that_site_now_A": 2.61, "over_the_lowest_form_eV": {"r²SCAN": 0.0}}, {"form": "B", "emptiest_Sc_site_before_it_was_emptied": {"height_A": -1.17, "neighbours_A": {"Al": [2.82, 2.83, 2.87, 2.9, 2.93, 2.94, 2.94, 2.97, 3.0], "Si": [2.89, 2.93], "C": [3.06]}, "next_atom_beyond_those_A": 3.59, "Voronoi_volume_A3": 17.9}, "nearest_atom_to_that_site_now_A": 2.54, "over_the_lowest_form_eV": {"r²SCAN": 0.14}}, {"form": "C", "antisites": ["Al on Sc, 5.0 Å from the empty site"], "element_of_the_empty_site": "Al", "emptiest_Al_site_before_it_was_emptied": {"height_A": -1.22, "neighbours_A": {"Si": [2.79, 3.24, 3.29], "Al": [2.8, 2.86, 2.86, 2.87, 2.89, 3.05], "Sc": [2.82, 2.95, 2.97], "C": [3.12]}, "next_atom_beyond_those_A": 4.07, "Voronoi_volume_A3": 17.8}, "nearest_atom_to_that_site_now_A": 2.59, "over_the_lowest_form_eV": {"r²SCAN": 0.15}}, {"form": "D", "antisites": ["Al on Sc, 5.7 Å from the empty site", "Sc on Al, 5.0 Å from the empty site"], "element_of_the_empty_site": "Sc", "emptiest_Sc_site_before_it_was_emptied": {"height_A": -1.17, "neighbours_A": {"Al": [2.82, 2.83, 2.87, 2.9, 2.93, 2.94, 2.94, 2.97, 3.0], "Si": [2.89, 2.93], "C": [3.06]}, "next_atom_beyond_those_A": 3.59, "Voronoi_volume_A3": 17.9}, "nearest_atom_to_that_site_now_A": 2.6, "over_the_lowest_form_eV": {"r²SCAN": 0.24}}, {"form": "E", "emptiest_Sc_site_before_it_was_emptied": {"height_A": -1.49, "neighbours_A": {"Si": [2.69], "Al": [2.76, 2.76, 2.76, 2.83, 2.83, 2.83, 2.9, 2.9, 2.9]}, "next_atom_beyond_those_A": 3.87, "Voronoi_volume_A3": 17.0}, "nearest_atom_to_that_site_now_A": 2.6, "over_the_lowest_form_eV": {"r²SCAN": 0.46}}, {"form": "F", "antisites": ["Al on Sc, 5.0 Å from the empty site"], "element_of_the_empty_site": "Al", "emptiest_Al_site_before_it_was_emptied": {"height_A": -1.23, "neighbours_A": {"Si": [2.73], "Sc": [2.83, 2.93, 2.94], "Al": [2.83, 2.86, 2.9, 2.9, 2.92, 2.96]}, "next_atom_beyond_those_A": 3.31, "Voronoi_volume_A3": 17.9}, "nearest_atom_to_that_site_now_A": 2.71, "over_the_lowest_form_eV": {"r²SCAN": 0.58}}, {"form": "G", "antisites": ["Al on Sc, 2.8 Å from the empty site"], "element_of_the_empty_site": "Al", "emptiest_Al_site_before_it_was_emptied": {"height_A": -1.26, "neighbours_A": {"Si": [2.58], "Sc": [2.83, 2.87, 2.95], "Al": [2.85, 2.86, 2.86, 2.87, 2.89, 3.05]}, "next_atom_beyond_those_A": 3.39, "Voronoi_volume_A3": 17.7}, "nearest_atom_to_that_site_now_A": 2.53, "over_the_lowest_form_eV": {"r²SCAN": 0.67}}, {"form": "H", "antisites": ["Al on Sc, 2.9 Å from the empty site"], "element_of_the_empty_site": "Al", "emptiest_Al_site_before_it_was_emptied": {"height_A": -1.2, "neighbours_A": {"Si": [2.53], "Al": [2.8, 2.85, 2.86, 2.94, 2.96, 3.01], "Sc": [2.89, 2.9, 3.0]}, "next_atom_beyond_those_A": 3.36, "Voronoi_volume_A3": 17.9}, "nearest_atom_to_that_site_now_A": 2.25, "over_the_lowest_form_eV": {"r²SCAN": 0.75}}, {"form": "I", "antisites": ["Al on Sc, 5.7 Å from the empty site"], "atoms_between_sites": ["Sc"], "element_of_the_empty_site": "Sc", "emptiest_Sc_site_before_it_was_emptied": {"height_A": -1.17, "neighbours_A": {"Al": [2.82, 2.83, 2.87, 2.9, 2.93, 2.94, 2.94, 2.97, 3.0], "Si": [2.89, 2.93], "C": [3.06]}, "next_atom_beyond_those_A": 3.59, "Voronoi_volume_A3": 17.9}, "nearest_atom_to_that_site_now_A": 2.39, "over_the_lowest_form_eV": {"r²SCAN": 1.05}}, {"form": "J", "antisites": ["Al on Sc, 5.7 Å from the empty site"], "atoms_between_sites": ["Sc"], "element_of_the_empty_site": "Sc", "emptiest_Sc_site_before_it_was_emptied": {"height_A": -1.49, "neighbours_A": {"Si": [2.69], "Al": [2.76, 2.76, 2.76, 2.83, 2.83, 2.83, 2.9, 2.9, 2.9]}, "next_atom_beyond_those_A": 3.87, "Voronoi_volume_A3": 17.0}, "nearest_atom_to_that_site_now_A": 2.25, "over_the_lowest_form_eV": {"r²SCAN": 1.48}}, {"form": "K", "antisites": ["Al on Sc, 5.7 Å from the empty site"], "atoms_between_sites": ["Al", "Sc"], "element_of_the_empty_site": "Sc", "emptiest_Sc_site_before_it_was_emptied": {"height_A": -1.49, "neighbours_A": {"Si": [2.69], "Al": [2.76, 2.76, 2.76, 2.83, 2.83, 2.83, 2.9, 2.9, 2.9]}, "next_atom_beyond_those_A": 3.87, "Voronoi_volume_A3": 17.0}, "nearest_atom_to_that_site_now_A": 2.06, "over_the_lowest_form_eV": {"r²SCAN": 1.74}}, {"form": "L", "antisites": ["Al on Sc, 3.0 Å from the empty site", "Al on Sc, 5.0 Å from the empty site"], "atoms_between_sites": ["Sc"], "element_of_the_empty_site": "Al", "emptiest_Al_site_before_it_was_emptied": {"height_A": -1.22, "neighbours_A": {"Si": [2.79, 3.24, 3.29], "Al": [2.8, 2.86, 2.86, 2.87, 2.89, 3.05], "Sc": [2.82, 2.95, 2.97], "C": [3.12]}, "next_atom_beyond_those_A": 4.07, "Voronoi_volume_A3": 17.8}, "nearest_atom_to_that_site_now_A": 2.43, "over_the_lowest_form_eV": {"r²SCAN": 1.76}}, {"form": "M", "antisites": ["Al on Sc, 2.8 Å from the empty site", "Al on Sc, 5.2 Å from the empty site"], "atoms_between_sites": ["Sc"], "element_of_the_empty_site": "Al", "emptiest_Al_site_before_it_was_emptied": {"height_A": -1.26, "neighbours_A": {"Si": [2.58], "Sc": [2.83, 2.87, 2.95], "Al": [2.85, 2.86, 2.86, 2.87, 2.89, 3.05]}, "next_atom_beyond_those_A": 3.39, "Voronoi_volume_A3": 17.7}, "nearest_atom_to_that_site_now_A": 2.51, "over_the_lowest_form_eV": {"r²SCAN": 2.13}}], "main_hops": [{"hop": 1, "between_forms": ["M", "J"], "atoms_that_move_A": [["Al", 2.85]], "Al_at_the_top": {"height_A": -1.19, "neighbours_A": {"Si": [2.63, 3.25], "Al": [2.64, 2.67, 2.88, 2.94, 3.0], "Sc": [2.99], "C": [3.08]}, "next_atom_beyond_those_A": 3.37, "Voronoi_volume_A3": 20.1, "Bader_charge_e": 0.29}, "top_over_its_two_ends_eV": {"r²SCAN": [0.12, 0.78]}, "top_over_the_lowest_form_eV": {"r²SCAN": 2.26}}, {"hop": 2, "between_forms": ["M", "I"], "atoms_that_move_A": [["Al", 2.65], ["Al", 2.58], ["Al", 2.1]], "Al_at_the_top": {"height_A": -1.11, "neighbours_A": {"Si": [2.66, 2.95], "Al": [2.68, 2.74, 2.83, 2.89, 2.9], "Sc": [2.91], "C": [3.11]}, "next_atom_beyond_those_A": 3.44, "Voronoi_volume_A3": 19.3}, "top_over_its_two_ends_eV": {"r²SCAN": [0.13, 1.22]}, "top_over_the_lowest_form_eV": {"r²SCAN": 2.27}}, {"hop": 3, "between_forms": ["L", "K"], "atoms_that_move_A": [["Al", 2.86], ["Al", 2.29]], "Al_at_the_top": {"height_A": -0.95, "neighbours_A": {"Si": [2.52, 3.04, 3.19], "Sc": [2.68, 2.74, 2.75], "Al": [2.93], "C": [3.21]}, "next_atom_beyond_those_A": 3.34, "Voronoi_volume_A3": 21.1, "Bader_charge_e": 0.02}, "top_over_its_two_ends_eV": {"r²SCAN": [0.57, 0.59]}, "top_over_the_lowest_form_eV": {"r²SCAN": 2.33}}, {"hop": 4, "between_forms": ["K", "B"], "atoms_that_move_A": [["Sc", 3.25], ["Al", 3.04], ["Al", 0.83], ["Al", 0.82]], "Sc_at_the_top": {"height_A": -0.86, "neighbours_A": {"Si": [2.65, 2.75, 3.28], "Al": [2.73, 2.85, 2.95, 3.13, 3.2], "C": [2.89], "Sc": [3.23]}, "next_atom_beyond_those_A": 3.46, "Voronoi_volume_A3": 20.5, "Bader_charge_e": 1.37}, "top_over_its_two_ends_eV": {"r²SCAN": [0.72, 2.32]}, "top_over_the_lowest_form_eV": {"r²SCAN": 2.46}}], "lowest_route_along_[10-1]": {"hops_in_a_repeat": 10, "repeat_A": {"[10-1]": 5.78, "[-12-1]": 10.01}, "highest_hop": 4, "migration_barrier_eV": {"r²SCAN": 2.46, "PBEsol": 2.2, "RPBE": 2.16}}, "lowest_route_along_[-12-1]": {"hops_in_a_repeat": 10, "repeat_A": {"[10-1]": 5.78, "[-12-1]": 10.01}, "highest_hop": 4, "migration_barrier_eV": {"r²SCAN": 2.46, "PBEsol": 2.2, "RPBE": 2.16}}}], "result": {"in the perfect crystal": {"migration_barrier_eV": {"r²SCAN": 3.87, "PBEsol": 3.52, "RPBE": 3.23}}, "along [10-1]": {"migration_barrier_eV": {"r²SCAN": 2.46, "PBEsol": 2.2, "RPBE": 2.16}}, "along [-12-1]": {"migration_barrier_eV": {"r²SCAN": 2.46, "PBEsol": 2.2, "RPBE": 2.16}}, "segregation_energy_eV_negative_if_bound": {"r²SCAN": -0.58, "PBEsol": -0.41, "RPBE": -0.39}, "easiest_top_over_the_lowest_state_in_the_perfect_crystal_eV": {"r²SCAN": 1.87, "PBEsol": 1.79, "RPBE": 1.77}, "easiest_direction_less_the_perfect_crystal_eV": {"r²SCAN": -1.42, "PBEsol": -1.32, "RPBE": -1.07}, "agreement": "The methods agree on the sign. In r²SCAN, PBEsol and RPBE the migration barrier is lower along the interface. They span 0.35 eV, or 25% of the largest.", "with_the_segregation_energy_counted": {"about": "That difference plus the segregation energy is the change in the activation energy of the flux that this defect carries, while it's dilute and in equilibrium with the perfect crystal. A strongly bound one soon fills its sites, and then gains less. Another defect may carry more.", "easiest_direction_less_the_perfect_crystal_eV": {"r²SCAN": -2.0, "PBEsol": -1.73, "RPBE": -1.46}, "agreement": "The methods agree on the sign. In r²SCAN, PBEsol and RPBE that flux has a lower activation energy along the interface. They span 0.54 eV, or 27% of the largest."}, "log10_rates": {"about": "The common logarithm of (kT/h) exp(−E/kT), per second, with that migration barrier as E. The prefactor is assumed, and entropies and correlation are left out, so it may be off by a few powers of ten. It's for a defect that is already there.", "at_100_C": {"easiest direction": {"r²SCAN": -20.3, "PBEsol": -16.8, "RPBE": -16.3, "spread": 4.0}, "perfect crystal": {"r²SCAN": -39.4, "PBEsol": -34.7, "RPBE": -30.7, "spread": 8.7}}, "at_400_C": {"easiest direction": {"r²SCAN": -5.3, "PBEsol": -3.3, "RPBE": -3.0, "spread": 2.3}, "perfect crystal": {"r²SCAN": -15.8, "PBEsol": -13.2, "RPBE": -11.0, "spread": 4.8}}}}, "structures": {"of": "the Sc vacancy, at the interface, relaxed in r²SCAN", "cell_A": [[11.5584, 0.0, 0.0], [-5.7792, 10.0099, 0.0], [-5.7792, 3.3366, 24.418]], "interface_at_z_A": 12.21, "symbols": "Al Al Al Al Al Al Al Al Al Al Al Al Si Si Si Si Si Si Si Si Si Si Si Si Si C C C C C C C C C C C C C Sc Sc Sc Sc Al Al Al Al Al Al Al Al Al Al Al Al Al Al Al Al Al Al Al Al Al Al Al Al Al Al Al Al Al Al Al Al Al Al Al Al Al Al Al Al Al Al Al Al Al Al Al Al Al Al Al Al Al Al Al Al Al Al Al Al Si Si Si Si Si Si Si Si Si Si Si Si Si C C C C C C C C C C C C C Si Si Si Si Si Si Si Si Si Si Si Si Si C C C C C C C C C C C C C Si Si Si Si Si Si Si Si Si Si Si Si Si C C C C C C C C C C C C C Sc Sc Sc Sc Sc Sc Sc Sc Sc Sc Sc Sc Sc Sc Sc Sc Sc Sc Sc", "lowest_form_A": [[-3.39, 6.32, 23.55], [-2.06, 3.92, 23.54], [-6.55, 6.26, 23.64], [-6.66, 11.36, 23.54], [-5.06, 8.69, 23.52], [-9.47, 11.63, 23.54], [2.31, 6.57, 23.64], [3.39, 4.07, 23.64], [-0.54, 6.64, 23.52], [-1.02, 11.58, 23.52], [0.68, 9.27, 23.55], [-3.91, 11.32, 23.55], [-7.99, 12.31, 20.99], [-5.74, 10.02, 20.95], [0.93, 3.04, 20.95], [-3.55, 7.73, 20.94], [-2.61, 10.75, 20.94], [4.05, 3.82, 20.98], [-1.35, 5.39, 20.95], [-0.47, 8.43, 20.94], [0.47, 11.5, 20.95], [-4.42, 4.65, 20.95], [1.76, 6.13, 20.98], [2.64, 9.21, 20.95], [-6.66, 6.95, 20.98], [-0.91, 3.6, 21.64], [-4.39, 11.3, 21.52], [2.26, 4.31, 21.63], [-2.21, 8.97, 21.46], [-1.26, 12.03, 21.52], [-6.19, 5.16, 21.63], [-0.03, 6.62, 21.52], [0.9, 9.69, 21.52], [-9.76, 12.78, 21.64], [-3.14, 5.92, 21.52], [3.08, 7.43, 21.63], [-7.51, 10.53, 21.64], [-5.33, 8.26, 21.52], [-5.18, 3.93, 23.54], [-7.92, 8.92, 23.54], [0.69, 4.05, 23.54], [-2.21, 8.97, 23.66], [5.06, 1.48, 1.47], [0.64, 8.98, 1.48], [2.16, 1.41, 1.48], [2.12, 6.42, 1.54], [3.64, 3.97, 1.53], [-0.75, 6.43, 1.47], [-0.73, 1.42, 1.54], [-5.12, 8.98, 1.47], [7.87, 1.46, 1.54], [-3.61, 6.51, 1.48], [-2.17, 4.0, 1.54], [5.0, 6.51, 1.53], [2.13, 9.8, 3.87], [3.58, 7.3, 3.88], [-0.74, 9.8, 3.87], [5.04, 4.81, 3.88], [6.49, 2.3, 3.88], [2.16, 4.79, 3.89], [-3.63, 9.8, 3.88], [-2.18, 7.3, 3.87], [5.03, 9.8, 3.88], [-0.73, 4.79, 3.88], [0.71, 2.28, 3.88], [7.94, 4.81, 3.87], [5.07, 8.13, 6.26], [6.48, 5.63, 6.26], [2.17, 8.12, 6.24], [7.94, 3.12, 6.23], [3.62, 10.64, 6.24], [5.04, 3.11, 6.25], [-0.74, 8.12, 6.25], [0.7, 5.64, 6.26], [-3.62, 8.14, 6.26], [2.17, 3.14, 6.26], [-2.17, 10.62, 6.25], [-0.71, 3.14, 6.24], [-3.71, 6.42, 8.72], [-2.17, 3.9, 8.62], [5.08, 6.43, 8.7], [-0.7, 1.51, 8.67], [-5.04, 8.94, 8.74], [8.02, 1.42, 8.67], [2.18, 6.49, 8.66], [3.67, 3.99, 8.72], [-0.79, 6.45, 8.68], [5.08, 1.42, 8.66], [0.74, 8.91, 8.68], [2.2, 1.5, 8.69], [-0.88, 4.77, 10.94], [0.74, 2.48, 11.0], [-3.53, 4.63, 10.9], [-3.58, 9.9, 10.98], [-2.51, 7.33, 10.98], [-6.36, 9.9, 10.96], [6.6, 2.15, 10.94], [-2.09, 2.22, 10.99], [2.36, 4.92, 11.01], [2.31, 9.71, 10.98], [3.81, 7.35, 10.93], [-0.67, 9.68, 10.98], [-3.5, 7.67, 13.38], [-1.28, 5.36, 13.42], [-0.46, 8.55, 13.43], [0.87, 3.01, 13.46], [1.81, 6.13, 13.43], [2.62, 9.27, 13.45], [-2.75, 10.7, 13.44], [3.94, 3.82, 13.43], [4.86, 6.98, 13.38], [-5.82, 9.98, 13.44], [0.43, 11.58, 13.42], [-4.35, 4.61, 13.43], [-2.21, 2.29, 13.48], [-2.23, 8.97, 14.08], [0.02, 6.7, 13.99], [0.86, 9.8, 14.08], [2.2, 4.33, 14.08], [3.1, 7.45, 14.06], [-7.58, 10.5, 14.1], [4.39, 2.02, 14.0], [5.34, 5.13, 13.93], [-5.31, 8.18, 14.0], [-4.49, 11.24, 14.1], [7.56, 2.82, 14.07], [-3.06, 5.89, 14.05], [-0.88, 3.57, 14.09], [-3.09, 5.89, 15.95], [-0.89, 3.58, 15.97], [0.02, 6.68, 15.93], [-4.46, 11.27, 15.97], [2.21, 4.35, 15.96], [3.12, 7.44, 15.95], [-2.22, 8.97, 15.96], [-1.36, 12.04, 15.93], [5.34, 5.12, 15.89], [-5.32, 8.19, 15.92], [0.88, 9.77, 15.97], [-4.0, 2.81, 15.96], [-7.56, 10.51, 15.98], [-1.76, 7.18, 16.54], [0.44, 4.88, 16.56], [1.35, 7.96, 16.55], [2.66, 2.56, 16.56], [3.57, 5.63, 16.54], [-7.1, 8.71, 16.55], [-0.9, 10.26, 16.55], [5.76, 3.32, 16.52], [-4.89, 6.39, 16.52], [-4.0, 9.47, 16.55], [2.23, 11.03, 16.58], [-2.67, 4.09, 16.57], [-6.23, 11.8, 16.58], [-2.66, 4.09, 18.46], [-6.22, 11.8, 18.47], [0.44, 4.88, 18.46], [-3.99, 9.48, 18.44], [2.68, 2.56, 18.46], [3.57, 5.63, 18.45], [-1.77, 7.17, 18.44], [-0.88, 10.25, 18.45], [5.78, 3.31, 18.44], [-4.89, 6.4, 18.44], [1.34, 7.94, 18.45], [2.24, 11.03, 18.46], [-7.09, 8.72, 18.45], [-1.34, 5.37, 19.05], [0.89, 3.09, 19.06], [1.79, 6.14, 19.07], [-2.66, 10.78, 19.04], [4.01, 3.84, 19.07], [-6.66, 6.92, 19.07], [-0.43, 8.45, 19.03], [0.47, 11.53, 19.05], [-4.45, 4.59, 19.06], [-3.56, 7.68, 19.03], [2.7, 9.23, 19.06], [-8.0, 12.31, 19.09], [-5.77, 10.02, 19.05], [-2.19, 8.97, 1.5], [0.74, 3.88, 1.48], [3.49, 8.97, 1.47], [6.52, 4.04, 1.47], [0.69, 7.29, 3.85], [3.61, 2.28, 3.86], [6.49, 7.32, 3.87], [9.38, 2.29, 3.87], [3.6, 5.63, 6.29], [0.72, 10.62, 6.28], [-2.2, 5.63, 6.27], [-5.05, 10.65, 6.29], [6.48, 3.88, 8.56], [3.66, 8.96, 8.56], [0.76, 4.05, 8.61], [-2.18, 8.96, 8.6], [5.34, 5.0, 11.38], [3.75, 2.28, 11.1], [0.65, 7.19, 11.07]], "top_of_the_easiest_route_A": [[-3.39, 6.32, 23.55], [-2.06, 3.92, 23.54], [-6.55, 6.26, 23.64], [-6.66, 11.36, 23.54], [-5.06, 8.69, 23.52], [-9.47, 11.63, 23.54], [2.31, 6.57, 23.64], [3.39, 4.07, 23.64], [-0.54, 6.64, 23.52], [-1.02, 11.58, 23.52], [0.68, 9.27, 23.55], [-3.91, 11.32, 23.55], [-7.99, 12.31, 20.99], [-5.74, 10.02, 20.95], [0.93, 3.04, 20.95], [-3.55, 7.73, 20.94], [-2.61, 10.75, 20.94], [4.05, 3.82, 20.98], [-1.35, 5.39, 20.95], [-0.47, 8.43, 20.94], [0.47, 11.5, 20.95], [-4.42, 4.65, 20.95], [1.76, 6.13, 20.98], [2.64, 9.21, 20.95], [-6.66, 6.95, 20.98], [-0.91, 3.6, 21.64], [-4.39, 11.3, 21.52], [2.26, 4.31, 21.63], [-2.21, 8.97, 21.46], [-1.26, 12.03, 21.52], [-6.19, 5.16, 21.63], [-0.03, 6.62, 21.52], [0.9, 9.69, 21.52], [-9.76, 12.78, 21.64], [-3.14, 5.92, 21.52], [3.08, 7.43, 21.63], [-7.51, 10.53, 21.64], [-5.33, 8.26, 21.52], [-5.18, 3.93, 23.54], [-7.92, 8.92, 23.54], [0.69, 4.05, 23.54], [-2.21, 8.97, 23.66], [5.08, 1.46, 1.47], [0.66, 8.97, 1.48], [2.18, 1.4, 1.47], [2.14, 6.4, 1.54], [3.66, 3.94, 1.52], [-0.73, 6.42, 1.46], [-0.71, 1.4, 1.54], [-5.1, 8.96, 1.47], [7.89, 1.45, 1.54], [-3.59, 6.49, 1.48], [-2.15, 3.98, 1.54], [5.02, 6.5, 1.53], [2.17, 9.77, 3.88], [3.62, 7.27, 3.89], [-0.69, 9.77, 3.87], [5.08, 4.78, 3.88], [6.53, 2.27, 3.89], [2.2, 4.76, 3.88], [-3.6, 9.77, 3.87], [-2.14, 7.26, 3.87], [5.07, 9.76, 3.89], [-0.69, 4.75, 3.87], [0.76, 2.25, 3.87], [7.98, 4.77, 3.87], [5.12, 8.08, 6.27], [6.56, 5.56, 6.25], [2.23, 8.08, 6.26], [8.01, 3.08, 6.25], [3.69, 10.58, 6.27], [5.11, 3.07, 6.24], [-0.67, 8.08, 6.23], [0.78, 5.58, 6.24], [-3.57, 8.08, 6.24], [2.22, 3.08, 6.24], [-2.12, 10.57, 6.22], [-0.66, 3.09, 6.27], [-3.53, 6.33, 8.66], [-2.09, 3.9, 8.68], [5.2, 6.37, 8.67], [-0.63, 1.44, 8.72], [-4.97, 8.84, 8.75], [8.12, 1.43, 8.76], [2.28, 6.42, 8.66], [3.69, 3.88, 8.65], [-0.65, 6.42, 8.62], [5.05, 1.35, 8.58], [0.82, 8.92, 8.71], [2.23, 1.4, 8.65], [-0.7, 4.78, 10.92], [0.74, 2.37, 11.0], [-4.76, 6.51, 11.01], [-3.55, 9.73, 10.99], [-2.21, 7.16, 10.93], [-6.31, 9.83, 10.95], [5.14, 4.5, 10.97], [6.43, 1.77, 10.83], [2.3, 4.8, 11.01], [2.42, 9.68, 10.97], [4.04, 7.16, 10.97], [-0.74, 9.56, 10.97], [-3.55, 7.7, 13.39], [-1.33, 5.33, 13.41], [-0.48, 8.53, 13.41], [0.84, 3.02, 13.45], [1.78, 6.13, 13.43], [2.6, 9.28, 13.44], [-2.78, 10.72, 13.42], [3.95, 3.88, 13.42], [4.82, 6.98, 13.42], [-5.84, 9.99, 13.44], [0.42, 11.59, 13.39], [-4.55, 4.72, 13.49], [-2.2, 2.32, 13.4], [-2.25, 8.98, 14.06], [-0.02, 6.69, 13.99], [0.84, 9.8, 14.07], [2.19, 4.34, 14.06], [3.06, 7.47, 14.07], [-7.6, 10.53, 14.07], [4.38, 2.05, 13.96], [5.25, 5.18, 14.06], [-5.35, 8.2, 14.03], [-4.5, 11.25, 14.09], [7.52, 2.88, 14.01], [-3.12, 5.91, 14.04], [-0.89, 3.58, 14.11], [-3.12, 5.9, 15.95], [-0.9, 3.59, 15.98], [-0.01, 6.69, 15.93], [-4.48, 11.28, 15.97], [2.2, 4.36, 15.96], [3.09, 7.46, 15.96], [-2.24, 8.98, 15.95], [-1.37, 12.06, 15.92], [5.29, 5.14, 15.96], [-5.34, 8.21, 15.94], [0.86, 9.78, 15.95], [-4.01, 2.84, 15.92], [-7.58, 10.54, 15.96], [-1.79, 7.18, 16.54], [0.43, 4.89, 16.56], [1.32, 7.97, 16.55], [2.64, 2.57, 16.55], [3.53, 5.65, 16.57], [-7.12, 8.73, 16.56], [-0.91, 10.28, 16.54], [5.75, 3.33, 16.53], [-4.91, 6.41, 16.55], [-4.02, 9.49, 16.56], [2.21, 11.06, 16.55], [-2.68, 4.11, 16.56], [-6.24, 11.81, 16.58], [-2.68, 4.1, 18.45], [-6.23, 11.81, 18.46], [0.43, 4.89, 18.46], [-4.0, 9.49, 18.45], [2.67, 2.56, 18.45], [3.55, 5.64, 18.47], [-1.79, 7.18, 18.44], [-0.89, 10.26, 18.44], [5.77, 3.32, 18.44], [-4.9, 6.41, 18.45], [1.32, 7.95, 18.45], [2.22, 11.04, 18.45], [-7.1, 8.73, 18.45], [-1.36, 5.38, 19.05], [0.88, 3.09, 19.06], [1.78, 6.15, 19.08], [-2.66, 10.78, 19.03], [4.0, 3.85, 19.07], [-6.68, 6.93, 19.08], [-0.44, 8.46, 19.03], [0.46, 11.53, 19.05], [-4.46, 4.6, 19.06], [-3.57, 7.69, 19.03], [2.68, 9.24, 19.06], [-8.0, 12.32, 19.08], [-5.78, 10.02, 19.05], [-2.17, 8.95, 1.5], [0.76, 3.87, 1.47], [3.51, 8.96, 1.48], [6.54, 4.03, 1.47], [0.73, 7.26, 3.85], [3.65, 2.25, 3.85], [6.53, 7.28, 3.86], [9.42, 2.26, 3.89], [3.67, 5.58, 6.29], [0.79, 10.58, 6.31], [-2.12, 5.59, 6.25], [-5.0, 10.59, 6.28], [6.55, 3.8, 8.58], [3.73, 8.89, 8.6], [0.84, 3.96, 8.6], [-2.11, 8.89, 8.55], [-3.33, 3.76, 11.35], [3.69, 2.15, 11.04], [0.8, 7.19, 11.02]]}, "run_times": ["search for forms and paths on the learned potential PET-MAD, 2 runs (199 atoms): 3,162 to 15,874 s each on 16 vCPUs (AMD EPYC, Intel Xeon).", "r²SCAN relaxations of forms, paths and saddles in the DFT code, 56 runs (107 to 199 atoms): 88 to 6,389 s each on 8 vCPUs (AMD EPYC, Intel Xeon).", "search for forms and paths on the learned potential PET-MAD, 15 runs (107 to 199 atoms): 2 to 1,661 s each on 8 vCPUs (AMD EPYC, Intel Xeon).", "r²SCAN single point, with a search for lower electronic states, in the DFT code, 9 runs (199 atoms): 403 to 1,307 s each on 16 vCPUs (AMD EPYC, Intel Xeon).", "r²SCAN single point, with a search for lower electronic states, in the DFT code, 8 runs (199 atoms): 33 to 54 s each on one H100.", "PBEsol stresses of the perfect crystal, for its lattice, in the DFT code (4 atoms): 5 s on 16 vCPUs (AMD EPYC).", "PBEsol single point, with a search for lower electronic states, in the DFT code (199 atoms): 276 s on 16 vCPUs (AMD EPYC).", "PBEsol single point, with a search for lower electronic states, in the DFT code (199 atoms): 34 s on one H100.", "RPBE stresses of the perfect crystal, for its lattice, in the DFT code (4 atoms): 5 s on 16 vCPUs (AMD EPYC).", "RPBE single point, with a search for lower electronic states, in the DFT code (199 atoms): 369 s on 16 vCPUs (Intel Xeon).", "RPBE single point, with a search for lower electronic states, in the DFT code (199 atoms): 23 s on one H100.", "r²SCAN single point, with a search for lower electronic states, in the DFT code (200 atoms): 32 s on one H200.", "PBEsol single point, with a search for lower electronic states, in the DFT code (200 atoms): 20 s on one H200.", "RPBE single point, with a search for lower electronic states, in the DFT code (200 atoms): 20 s on one H200.", "r²SCAN single point, with a search for lower electronic states, in the DFT code, 13 runs (107 to 108 atoms): 174 to 427 s each on 8 vCPUs (AMD EPYC, Intel Xeon).", "PBEsol single point, with a search for lower electronic states, in the DFT code, 3 runs (107 to 108 atoms): 84 to 119 s each on 8 vCPUs (AMD EPYC).", "RPBE single point, with a search for lower electronic states, in the DFT code, 3 runs (107 to 108 atoms): 101 to 113 s each on 8 vCPUs (AMD EPYC)."]}